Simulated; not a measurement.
{"material": "P-62m TaN(10-10) on R-3m TlBiS₂(01-12)", "family": "metals on semiconductors and insulators", "design": {"substrate": "TlBiS2", "film": "TaN", "fit": 1}, "method": "One abrupt interface between two stoichiometric slabs in vacuum, at 0 K, with the film strained to the substrate. Indices are on the axes of each space group's standard setting. Each crystal was relaxed beforehand in r²SCAN+rVV10 in VASP. The learned potential PET-MAD ranked its faces and endings, and with D3 chose the arrangement, and but for magnetic metals and some other magnets set the film's thinning and inner displacements and each slab's far face, which DFT holds as they are. r²SCAN+rVV10 in our DFT code (PAW, 480 eV, dipole correction) relaxed up to 6 Å on each side of the interface, and the same atoms of each slab alone, for up to three pairs of endings. The values are those of the pair whose joined cell has the lowest energy in that DFT, once their unlike far faces are allowed for. The joined cells have the same atoms, and what one far face costs more than another is taken from single points of the same method, on slabs as wide as one repeat of the ending, which have those far faces, as the potential relaxed them, under the same top. Band edges are those of the unstrained bulk crystals in HSE06, plus any spin–orbit shift, lined up by the atoms' potentials in each slab's middle, and followed to the interface along any field there. The spin–orbit shifts of TlBiS₂ are HSE06's own, on that build. They're how far the whole zone's edges move, against the mean potential, when the coupling is turned on.", "check_against_measurements": {"summary": "The barriers were compared with published measurements on 249 pairs, whatever face was measured and with a pair's two barriers related by its measured gap, and were 0.45 eV off for electrons and 0.53 for holes (root mean square), with the largest misses on wide gaps. Their differences between two substrates under one metal beat predicting none, though for electrons only narrowly without the gaps of over 5 eV, but those between two metals on one substrate didn't: they were 0.44 eV off against 0.38, though 70% of those measured at 0.2 eV or more had the right sign. The works were compared with those of 62 pairs, mostly from liquid drops on ceramics or glass and then raised by 28% (the median by which the solid metals' calculated surface energies exceed their liquids' measured surface tensions), and were 0.76 J/m² too high on average, most of all on nitrides, SiC and diamond, and their differences were worse than predicting none (1.04 against 0.54 J/m²). The dipole is unchecked. Where two metals' barriers were calculated to differ by 0.65 eV or more, the measured difference was typically a third of that, so a ranking of metals is the calculation's, and may not hold in real contacts. The 25 electron barriers that were calculated at 0.6 eV or less, with 1.5 eV or more for holes, were 0.5 eV too low on average. About a fifth of the library was added after this comparison: most of its magnets, ordered alloys and semimetals, every crystal of over 24 atoms, and those with Pr, Nd or a noble gas. Eleven electron barriers with those metals, seven of them Cr's, were then 0.77 eV off, or 0.43 without Cr on BN, which was 2.2 eV too low. Three more were stopped unfinished.", "properties": {"electron barrier": {"bar": "missed, with an error in a change of substrate of 0.63 eV, against a bar of 0.40 and 1.31 for predicting no change", "least_change_taken_as_resolved": "0.65 eV"}, "hole barrier": {"bar": "missed, with an error in a change of substrate of 0.80 eV, against a bar of 0.40 and 1.71 for predicting no change", "least_change_taken_as_resolved": "0.8 eV"}}, "failed": {"a barrier's change between two metals on one substrate": "an error of 0.44 eV, against a bar of 0.40 and 0.38 for predicting no change", "work of separation": "an error in a change of 1.04 J/m², against a bar of 0.45 and 0.54 for predicting no change"}}, "known_limit": "Against measurements of liquid metals on crystals with a gap, this method's works of separation did worse than predicting no change. They are those of ideal, clean faces, and can be many times the measured ones, above all on diamond, SiC and nitrides. Our DFT code often warns that a k-mesh, which is shifted off Γ, lacks the crystal's symmetry. For 107 bulk crystals with that warning, the HSE06 gaps were within 0.1 eV of VASP's. Its effect on the slabs is untested.", "warnings": ["Nothing tests how far the two crystals would react in time, or whether this interface could be grown. Other faces, endings or oxygen contents can give very different values."], "caution": "Some of these results are doubtful; see the notes after them.", "substrate": {"formula": "TlBiS2", "space_group": "R-3m", "lattice_lengths_A": [4.101, 4.101, 22.053], "face": "(01-12)", "cells_in_the_ending": 1, "outer_planes_before_relaxing": "S, TlBi at 1.6 Å (the cut goes through a plane of S₂, and leaves it partly filled, with S)", "on_the_relaxed_bare_face": "each element's outermost atom lies at a depth of 0.0 Å for S, 1.2 Å for Tl and 1.4 Å for Bi", "hse06_gap_eV": 0.23, "r2scan_rvv10_gap_without_spin_orbit_coupling_eV": 0.58, "spin_orbit_coupling_included": true, "bare_ionisation_energy_eV": 5.27, "bare_electron_affinity_eV": 5.04}, "film": {"formula": "TaN", "space_group": "P-62m", "lattice_lengths_A": [5.193, 5.193, 2.905], "face": "(10-10)", "cells_in_the_ending": 1, "outer_planes_before_relaxing": "TaN, TaN at 1.4 Å, TaN at 3.0 Å", "on_the_relaxed_bare_face": "each element's outermost atom lies at a depth of 0.0 Å for Ta and 0.1 Å for N", "note": "The lattice lengths are the unstrained crystal's, and the bare levels the strained film's.", "bare_work_function_eV": 4.61}, "fit": "6 cells of TaN(10-10) on 3 of TlBiS₂(01-12), with [0001] along [20-2-1], in 95.0 Å² and 192 atoms; the film is strained by +4.6% and +0.3% in the plane and −1.9% along its normal", "values": {"electron_barrier_eV": null, "hole_barrier_eV": null, "work_of_separation_J_per_m2": 2.03, "shortest_distance_across_A": 2.38, "interface_dipole_eV": null}, "standard_errors": {"electron_barrier_eV": null, "hole_barrier_eV": null, "interface_dipole_eV": null}, "definitions": {"electron_barrier_eV": "The substrate's conduction edge less the Fermi level.", "hole_barrier_eV": "The Fermi level less the substrate's valence edge.", "work_of_separation_J_per_m2": "The energy to part the interface into two relaxed slabs, with the film still strained.", "shortest_distance_across_A": "The shortest distance between an atom of the substrate and one of the film.", "interface_dipole_eV": "How far joining raises the film's levels against the substrate's, from where a common vacuum level puts them.", "standard_errors": "Rough allowances for tied endings, a field in a slab, charge in r²SCAN's bands or a semimetal's gap on the k-mesh. They aren't statistical, and leave out the method's own error."}, "search": ["the learned potential PET-MAD, with D3's dispersion, relaxed 48 placings of 3 pairs of endings, and has a work of separation of 2.11 J/m² for this one", "TlBiS₂ ends, before relaxing and in one cell of its face, in S, TlBi at 1.6 Å (the cut goes through a plane of S₂, and leaves it partly filled, with S)", "TaN ends, before relaxing and in one cell of its face, in TaN, TaN at 1.4 Å, TaN at 3.0 Å"], "other_endings": null, "bonding": "shortest distance across 2.38 Å (Ta–S, the film's atom first); contacts within 1.17 times their covalent radii and 0.7 Å of both atoms' shortest: Ta–S 6.3 per nm² at 2.38–2.60 Å, Ta–Bi 2.1 per nm² at 2.87–3.11 Å", "structure": {"cell_A": [[4.101, 7.723, 0.0], [-8.201, 7.723, 0.0], [0.0, 0.0, 50.4]], "symbols": "S Tl Bi S S Tl Bi S S Tl Bi S S Tl Bi S S Tl Bi S S Tl Bi S S Tl Bi S S Tl Bi S S Tl Bi S S Tl Bi S S Tl Bi S S Tl Bi S S Tl Bi S S Tl Bi S S Tl Bi S S Tl Bi S S Tl Bi S S Tl Bi S S Tl Bi S S Tl Bi S S Tl Bi S Ta N Ta N N Ta Ta N Ta N N Ta Ta N Ta N N Ta Ta N Ta N N Ta Ta N Ta N N Ta Ta N Ta N N Ta Ta N Ta N N Ta Ta N Ta N N Ta Ta N Ta N N Ta Ta N Ta N N Ta Ta N Ta N N Ta Ta N Ta N N Ta Ta N Ta N N Ta Ta N Ta N N Ta Ta N Ta N N Ta Ta N Ta N N Ta Ta N Ta N N Ta Ta N Ta N N Ta", "substrate_atoms": 84, "positions_from_the_learned_potential_A": [[-4.1, 6.05, 6.72], [-4.1, 8.63, 7.93], [-2.06, 12.81, 8.17], [-4.1, 11.62, 9.97], [-6.15, 7.15, 9.79], [-2.05, 9.96, 11.53], [-4.1, 13.73, 11.58], [-2.05, 12.73, 13.2], [-0.0, 8.36, 13.36], [-4.1, 11.09, 14.97], [-6.15, 7.23, 14.97], [-4.1, 13.82, 16.58], [-2.05, 9.45, 16.74], [-2.05, 12.18, 18.35], [-4.1, 8.32, 18.35], [-6.15, 7.19, 19.96], [-0.0, 10.54, 20.12], [-4.1, 13.27, 21.73], [-2.05, 9.41, 21.73], [-4.1, 8.28, 23.34], [-2.05, 11.63, 23.5], [-6.1, 6.61, 25.1], [-4.21, 10.43, 25.12], [-2.22, 9.49, 26.97], [-3.93, 4.9, 26.96], [-4.48, 7.77, 28.55], [-2.68, 11.52, 28.62], [-2.35, 5.85, 30.18], [-4.1, 13.78, 6.72], [-0.0, 0.9, 7.93], [2.04, 5.09, 8.17], [-0.0, 3.9, 9.97], [2.05, 7.15, 9.79], [-6.15, 9.96, 11.53], [-0.0, 6.01, 11.58], [2.05, 5.01, 13.2], [-4.1, 8.36, 13.36], [0.0, 3.37, 14.97], [2.05, 7.23, 14.97], [0.0, 6.1, 16.58], [-6.15, 9.45, 16.74], [2.05, 4.46, 18.35], [0.0, 0.6, 18.35], [2.05, 7.19, 19.96], [-4.1, 10.54, 20.12], [0.0, 5.55, 21.73], [-6.15, 9.41, 21.73], [0.0, 0.55, 23.34], [2.05, 3.9, 23.5], [2.03, 6.64, 25.09], [0.1, 2.71, 25.15], [-6.15, 9.25, 26.54], [-4.01, 12.84, 26.87], [2.67, 6.52, 28.9], [-5.64, 10.98, 29.51], [-7.21, 7.87, 30.09], [-0.0, 6.05, 6.72], [-0.0, 8.63, 7.93], [-2.06, 5.09, 8.17], [-4.1, 3.9, 9.97], [-2.05, 7.15, 9.79], [-2.05, 2.24, 11.53], [-4.1, 6.01, 11.58], [-2.05, 5.01, 13.2], [-0.0, 0.64, 13.36], [0.0, 11.09, 14.97], [-2.05, 7.23, 14.97], [-4.1, 6.1, 16.58], [2.05, 9.45, 16.74], [-2.05, 4.46, 18.35], [0.0, 8.32, 18.35], [-2.05, 7.19, 19.96], [-0.0, 2.82, 20.12], [-4.1, 5.55, 21.73], [2.05, 9.41, 21.73], [0.0, 8.28, 23.34], [-2.05, 3.9, 23.5], [-2.03, 6.58, 25.19], [0.01, 10.55, 25.03], [2.06, 9.3, 26.67], [0.02, 4.99, 26.86], [-0.33, 7.83, 28.57], [-1.92, 3.8, 28.15], [0.16, 10.51, 30.17], [-0.17, 7.68, 43.68], [1.49, 6.78, 43.57], [-2.05, 10.34, 42.23], [-1.22, 8.24, 42.04], [1.15, 6.97, 40.94], [0.38, 9.03, 40.76], [-2.66, 9.02, 39.26], [-0.84, 8.04, 39.29], [0.37, 9.04, 37.79], [1.13, 6.97, 37.56], [-1.24, 8.25, 36.52], [2.76, 7.75, 36.35], [-0.33, 7.76, 34.75], [1.5, 6.77, 34.92], [-2.19, 10.41, 33.44], [-1.51, 8.39, 33.01], [0.83, 7.14, 32.43], [0.26, 9.12, 32.1], [-3.59, 12.83, 43.68], [-1.93, 11.93, 43.57], [2.74, 7.77, 42.23], [-4.64, 13.39, 42.04], [-2.27, 12.12, 40.94], [-3.04, 14.18, 40.76], [2.12, 6.44, 39.26], [-4.26, 13.19, 39.29], [-3.05, 14.19, 37.79], [-2.29, 12.12, 37.56], [-4.65, 13.39, 36.51], [-4.76, 5.18, 36.36], [-3.77, 12.92, 34.73], [-1.94, 11.93, 34.94], [2.61, 7.83, 33.44], [-4.92, 13.54, 32.96], [-2.57, 12.28, 32.41], [-3.14, 14.26, 32.06], [1.19, 10.26, 43.68], [-1.25, 1.63, 43.57], [-4.78, 5.19, 42.23], [0.14, 10.82, 42.04], [-1.59, 1.82, 40.94], [-2.35, 3.89, 40.76], [-1.3, 11.59, 39.26], [0.52, 10.61, 39.29], [-2.37, 3.9, 37.79], [-1.61, 1.82, 37.56], [0.13, 10.82, 36.52], [0.03, 2.6, 36.36], [1.04, 10.33, 34.74], [-1.23, 1.62, 34.93], [-4.92, 5.26, 33.45], [-0.13, 10.97, 33.1], [-1.9, 2.02, 32.45], [-2.56, 4.0, 31.99], [-6.32, 7.68, 43.68], [-4.66, 6.78, 43.57], [0.01, 2.62, 42.23], [-7.38, 8.24, 42.04], [-5.01, 6.97, 40.94], [-5.77, 9.03, 40.76], [-0.61, 1.29, 39.26], [-6.99, 8.04, 39.29], [-5.78, 9.04, 37.79], [-5.02, 6.97, 37.56], [-7.38, 8.25, 36.51], [-3.39, 7.75, 36.37], [-6.49, 7.77, 34.73], [-4.67, 6.78, 34.94], [-0.14, 2.7, 33.43], [-7.65, 8.4, 33.05], [-5.3, 7.14, 32.46], [-5.92, 9.09, 31.97], [-1.54, 5.11, 43.68], [0.12, 4.21, 43.57], [-3.41, 7.77, 42.23], [-2.59, 5.67, 42.04], [-0.22, 4.39, 40.94], [-0.98, 6.46, 40.76], [-4.03, 6.44, 39.26], [-2.21, 5.46, 39.29], [-1.0, 6.47, 37.79], [-0.24, 4.4, 37.56], [-2.6, 5.67, 36.52], [1.4, 5.17, 36.36], [-1.69, 5.18, 34.74], [0.14, 4.2, 34.92], [-3.56, 7.85, 33.45], [-2.87, 5.8, 33.11], [-0.55, 4.55, 32.44], [-1.11, 6.52, 32.1], [-4.96, 10.26, 43.68], [-3.3, 9.36, 43.57], [1.37, 5.19, 42.23], [-6.01, 10.82, 42.04], [-3.64, 9.54, 40.94], [-4.4, 11.61, 40.76], [0.75, 3.87, 39.26], [-5.63, 10.61, 39.29], [-4.42, 11.62, 37.79], [-3.66, 9.54, 37.56], [-6.02, 10.82, 36.51], [-2.02, 10.32, 36.36], [-5.13, 10.34, 34.72], [-3.29, 9.36, 34.94], [1.25, 5.26, 33.43], [-6.29, 10.94, 33.02], [-3.97, 9.7, 32.48], [-4.53, 11.65, 32.05]], "relaxed_positions_A": [[-4.1, 6.05, 6.72], [-4.1, 8.63, 7.93], [-2.06, 12.81, 8.17], [-4.1, 11.62, 9.97], [-6.15, 7.15, 9.79], [-2.05, 9.96, 11.53], [-4.1, 13.73, 11.58], [-2.05, 12.73, 13.2], [0.0, 8.36, 13.36], [-4.1, 11.09, 14.97], [-6.15, 7.23, 14.97], [-4.1, 13.82, 16.58], [-2.05, 9.45, 16.74], [-2.05, 12.18, 18.35], [-4.1, 8.32, 18.35], [-6.15, 7.19, 19.96], [0.0, 10.54, 20.12], [-4.1, 13.27, 21.73], [-2.05, 9.41, 21.73], [-4.1, 8.28, 23.34], [-2.05, 11.63, 23.5], [-6.07, 6.57, 25.17], [-4.23, 10.43, 25.14], [-2.23, 9.49, 27.01], [-3.93, 4.89, 26.97], [-4.43, 7.73, 28.54], [-2.79, 11.53, 28.65], [-2.41, 5.82, 30.18], [-4.1, 13.78, 6.72], [-0.0, 0.9, 7.93], [2.04, 5.09, 8.17], [-0.0, 3.9, 9.97], [2.05, 7.15, 9.79], [-6.15, 9.96, 11.53], [-0.0, 6.01, 11.58], [2.05, 5.01, 13.2], [-4.1, 8.36, 13.36], [0.0, 3.37, 14.97], [2.05, 7.23, 14.97], [0.0, 6.1, 16.58], [-6.15, 9.45, 16.74], [2.05, 4.46, 18.35], [0.0, 0.6, 18.35], [2.05, 7.19, 19.96], [-4.1, 10.54, 20.12], [0.0, 5.55, 21.73], [-6.15, 9.41, 21.73], [0.0, 0.55, 23.34], [2.05, 3.9, 23.5], [2.04, 6.65, 25.06], [0.09, 2.71, 25.15], [-6.16, 9.26, 26.57], [-4.06, 12.88, 26.87], [2.64, 6.61, 28.94], [-5.78, 11.04, 29.55], [-7.19, 7.89, 30.07], [-0.0, 6.05, 6.72], [-0.0, 8.63, 7.93], [-2.06, 5.09, 8.17], [-4.1, 3.9, 9.97], [-2.05, 7.15, 9.79], [-2.05, 2.24, 11.53], [-4.1, 6.01, 11.58], [-2.05, 5.01, 13.2], [0.0, 0.64, 13.36], [0.0, 11.09, 14.97], [-2.05, 7.23, 14.97], [-4.1, 6.1, 16.58], [2.05, 9.45, 16.74], [-2.05, 4.46, 18.35], [0.0, 8.32, 18.35], [-2.05, 7.19, 19.96], [0.0, 2.82, 20.12], [-4.1, 5.55, 21.73], [2.05, 9.41, 21.73], [0.0, 8.28, 23.34], [-2.05, 3.9, 23.5], [-2.05, 6.6, 25.17], [0.01, 10.56, 25.04], [2.06, 9.29, 26.66], [-0.01, 5.02, 26.81], [-0.36, 7.82, 28.54], [-1.88, 3.79, 28.14], [0.14, 10.49, 30.14], [-0.24, 7.69, 43.63], [1.42, 6.79, 43.52], [-2.11, 10.35, 42.18], [-1.29, 8.25, 41.99], [1.08, 6.98, 40.88], [0.32, 9.04, 40.71], [-2.73, 9.03, 39.2], [-0.91, 8.05, 39.23], [0.3, 9.05, 37.74], [1.06, 6.98, 37.5], [-1.32, 8.27, 36.53], [2.69, 7.76, 36.28], [-0.38, 7.76, 34.79], [1.46, 6.76, 34.81], [-2.1, 10.35, 33.34], [-1.37, 8.3, 32.99], [1.04, 7.0, 32.16], [0.38, 9.01, 31.99], [-3.65, 12.84, 43.63], [-1.99, 11.94, 43.52], [2.68, 7.78, 42.18], [-4.7, 13.4, 41.99], [-2.34, 12.13, 40.88], [-3.1, 14.19, 40.71], [2.06, 6.45, 39.2], [-4.32, 13.2, 39.23], [-3.11, 14.2, 37.74], [-2.35, 12.13, 37.5], [-4.75, 13.42, 36.53], [-4.83, 5.19, 36.29], [-3.81, 12.92, 34.78], [-1.96, 11.91, 34.82], [2.69, 7.77, 33.33], [-4.77, 13.45, 32.99], [-2.37, 12.16, 32.17], [-3.02, 14.18, 31.97], [1.13, 10.27, 43.63], [-1.31, 1.64, 43.52], [-4.84, 5.2, 42.18], [0.08, 10.82, 41.99], [-1.65, 1.83, 40.88], [-2.42, 3.9, 40.71], [-1.36, 11.6, 39.2], [0.46, 10.62, 39.23], [-2.43, 3.91, 37.74], [-1.67, 1.83, 37.5], [0.04, 10.85, 36.53], [-0.04, 2.61, 36.28], [0.99, 10.33, 34.78], [-1.27, 1.61, 34.82], [-4.84, 5.19, 33.35], [0.0, 10.88, 33.07], [-1.72, 1.89, 32.2], [-2.43, 3.9, 31.92], [-6.39, 7.69, 43.63], [-4.73, 6.79, 43.52], [-0.06, 2.63, 42.18], [-7.44, 8.25, 41.99], [-5.07, 6.98, 40.88], [-5.83, 9.04, 40.71], [-0.68, 1.3, 39.2], [-7.06, 8.05, 39.23], [-5.85, 9.05, 37.74], [-5.09, 6.98, 37.5], [-7.48, 8.27, 36.52], [-3.45, 7.76, 36.29], [-6.53, 7.76, 34.78], [-4.68, 6.77, 34.83], [-0.08, 2.63, 33.33], [-7.51, 8.3, 33.05], [-5.11, 7.02, 32.22], [-5.81, 9.02, 31.92], [-1.6, 5.12, 43.63], [0.06, 4.22, 43.52], [-3.48, 7.78, 42.18], [-2.65, 5.68, 41.99], [-0.28, 4.4, 40.88], [-1.05, 6.47, 40.71], [-4.09, 6.45, 39.2], [-2.27, 5.47, 39.23], [-1.06, 6.48, 37.74], [-0.3, 4.4, 37.5], [-2.69, 5.7, 36.53], [1.33, 5.19, 36.28], [-1.74, 5.19, 34.78], [0.11, 4.2, 34.81], [-3.49, 7.78, 33.34], [-2.74, 5.71, 33.08], [-0.37, 4.42, 32.18], [-0.99, 6.43, 31.99], [-5.02, 10.27, 43.63], [-3.36, 9.36, 43.52], [1.31, 5.2, 42.18], [-6.07, 10.82, 41.99], [-3.7, 9.55, 40.88], [-4.47, 11.62, 40.71], [0.69, 3.88, 39.2], [-5.69, 10.62, 39.23], [-4.48, 11.63, 37.74], [-3.72, 9.55, 37.5], [-6.11, 10.85, 36.53], [-2.09, 10.34, 36.29], [-5.17, 10.34, 34.79], [-3.32, 9.34, 34.82], [1.33, 5.18, 33.31], [-6.15, 10.84, 33.04], [-3.77, 9.56, 32.21], [-4.39, 11.56, 32.0]], "largest_force_eV_per_A": 0.078}, "notes_on_the_results": {"warnings": ["TlBiS₂'s bare levels, and so the dipole, are those of its partly filled plane, and may be far from a real surface's. So may the line-up, where the crystals hardly bond.", "Spin–orbit coupling may close or invert TlBiS₂'s gap, so its edges may be out by a few tenths of an eV.", "The joined cell has rearranged, moving an atom of S in TlBiS₂ by 4.9 Å, and another search could end elsewhere.", "The comparison with measurements ranked the pairs of endings by their works of separation less the learned potential's costs of cutting their faces, and wasn't repeated with this ranking.", "The comparison with measurements had no search of the whole zone, and took every spin–orbit shift from r²SCAN, so it doesn't test how the edges of TlBiS₂ are found here."], "why_null": "Values of electron_barrier_eV, hole_barrier_eV, interface_dipole_eV and other_endings that aren't known to be sound are left out."}, "run_times": ["structure search with the learned potential PET-MAD and D3 (192 atoms): 398 s on 16 vCPUs (AMD EPYC).", "r²SCAN+rVV10 potentials and edges of a bulk crystal in our DFT code (4 atoms): 7 s on 16 vCPUs (Intel Xeon).", "HSE06 band edges of a bulk crystal in our DFT code (4 atoms): 9 s on 16 vCPUs (Intel Xeon).", "r²SCAN+rVV10 relaxation of a slab in our DFT code, 7 runs (84 to 192 atoms): 88 to 976 s each on 16 vCPUs (AMD EPYC).", "r²SCAN+rVV10 single point of a slab in our DFT code, 3 runs (192 atoms): 266 to 681 s each on 60 vCPUs (AMD EPYC, Intel Xeon).", "r²SCAN+rVV10 single point of a slab in our DFT code, 4 runs (84 to 108 atoms): 96 to 218 s each on 16 vCPUs (AMD EPYC).", "r²SCAN+rVV10 single points of two or three slabs that differ in their far faces, for the ranking, in our DFT code, 2 runs (18 to 24 atoms): 58 to 170 s each on 16 vCPUs (Intel Xeon).", "HSE06 band edges of TlBiS₂, at listed points and over the zone, in our DFT code (4 atoms): 13 s on 16 vCPUs (AMD EPYC).", "HSE06 band edges of TlBiS₂ over the zone, without and with spin–orbit coupling, each started from r²SCAN, in our DFT code (4 atoms): 46 s on 16 vCPUs (Intel Xeon)."]}